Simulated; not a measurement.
{"material": "Fm-3m SrTe(100) on R-3m YOF(0001)", "family": "junctions of semiconductors and insulators", "design": {"substrate": "YOF", "film": "SrTe", "fit": 1}, "method": "One abrupt interface between two stoichiometric slabs in vacuum, at 0 K, with the film strained to the substrate. Indices are on the axes of each space group's standard setting. Each crystal was relaxed beforehand in r²SCAN+rVV10 in VASP. The learned potential PET-MAD ranked its faces and endings, and with D3 chose the arrangement, and but for magnetic metals and some other magnets set the film's thinning and inner displacements and each slab's far face, which DFT holds as they are. r²SCAN+rVV10 in our DFT code (PAW, 480 eV, dipole correction) relaxed up to 6 Å on each side of the interface, and the same atoms of each slab alone, for up to three pairs of endings. The values are those of the pair with the highest work of separation less the cost of its two cuts, which is the potential's less what the bare slabs gain in DFT. Band edges are those of the unstrained bulk crystals in HSE06, plus any spin–orbit shift from r²SCAN in VASP, lined up by the atoms' potentials in each slab's middle, and followed to the interface along any field there.", "check_against_measurements": {"summary": "The valence offsets were compared with published measurements on 103 pairs, whatever face was measured, and the conduction offsets on 40, many of them derived from measured gaps. They were 0.91 and 0.93 eV off (root mean square). Half of the valence offsets were within 0.38 eV, but 19 missed by over 1 eV, and the worst by 3.9 eV. Sorted afterwards, those with a face that is said to be made neutral by a partly filled plane, or with a warning of a field, did no better than predicting no change, and those with a gap of over 6 eV were about 1.2 eV off. The work and the dipole are unchecked. About a fifth of the library was added after this comparison: most of its magnets, ordered alloys and semimetals, every crystal of over 24 atoms, and those with Pr, Nd or a noble gas.", "properties": {"valence offset": {"bar": "missed, with a mean error in a change of 0.92 eV, against a bar of 0.35 and 1.76 for predicting no change", "least_change_taken_as_resolved": "0.95 eV"}, "conduction offset": {"bar": "missed, with a mean error in a change of 0.70 eV, against a bar of 0.35 and 1.42 for predicting no change", "least_change_taken_as_resolved": "0.95 eV"}}}, "known_limit": "Our DFT code often warns that a k-mesh, which is shifted off Γ, lacks the crystal's symmetry. For 107 bulk crystals with that warning, the HSE06 gaps were within 0.1 eV of VASP's. Its effect on the slabs is untested.", "warnings": ["Nothing tests how far the two crystals would react in time, or whether this interface could be grown. Other faces, endings or oxygen contents can give very different values."], "substrate": {"formula": "YOF", "space_group": "R-3m", "lattice_lengths_A": [3.786, 3.786, 18.832], "face": "(0001)", "cells_in_the_ending": 1, "outer_planes_before_relaxing": "F, Y at 1.0 Å, O at 1.6 Å", "on_the_relaxed_bare_face": "each element's outermost atom lies at a depth of 0.0 Å for F, 1.1 Å for Y and 1.6 Å for O", "hse06_gap_eV": 6.66, "r2scan_rvv10_gap_without_spin_orbit_coupling_eV": 5.47, "spin_orbit_coupling_included": true, "bare_ionisation_energy_eV": 7.53, "bare_electron_affinity_eV": 0.87}, "film": {"formula": "SrTe", "space_group": "Fm-3m", "lattice_lengths_A": [6.679, 6.679, 6.679], "face": "(100)", "cells_in_the_ending": 1, "outer_planes_before_relaxing": "SrTe, SrTe at 3.3 Å", "on_the_relaxed_bare_face": "each element's outermost atom lies at a depth of 0.0 Å for Te and 0.1 Å for Sr", "note": "The lattice lengths are the unstrained crystal's, and the bare levels the strained film's.", "hse06_gap_eV": 2.2, "r2scan_rvv10_gap_without_spin_orbit_coupling_eV": 2.1, "spin_orbit_coupling_included": true, "bare_ionisation_energy_eV": 4.61, "bare_electron_affinity_eV": 2.41}, "fit": "5 cells of SrTe(100) on 9 of YOF(0001), with [001] along [10-10], in 111.7 Å² and 222 atoms; the film is strained by +2.0% and −1.8% in the plane and +0.2% along its normal", "values": {"valence_offset_eV": 3.29, "conduction_offset_eV": -1.17, "work_of_separation_J_per_m2": 0.39, "shortest_distance_across_A": 2.54, "interface_dipole_eV": 0.37, "alignment": "straddling (type I), with the lower conduction edge in SrTe and the higher valence edge in SrTe"}, "standard_errors": {}, "definitions": {"valence_offset_eV": "The film's valence edge less the substrate's.", "conduction_offset_eV": "The film's conduction edge less the substrate's.", "work_of_separation_J_per_m2": "The energy to part the interface into two relaxed slabs, with the film still strained.", "shortest_distance_across_A": "The shortest distance between an atom of the substrate and one of the film.", "interface_dipole_eV": "How far joining raises the film's levels against the substrate's, from where a common vacuum level puts them."}, "search": ["the learned potential PET-MAD, with D3's dispersion, relaxed 32 placings, and has a work of separation of 0.57 J/m² for this one", "YOF ends, before relaxing and in one cell of its face, in F, Y at 1.0 Å, O at 1.6 Å", "SrTe ends, before relaxing and in one cell of its face, in SrTe, SrTe at 3.3 Å"], "other_endings": [], "bonding": "shortest distance across 2.54 Å (Sr–F, the film's atom first); contacts within 1.17 times their covalent radii and 0.7 Å of both atoms' shortest: Sr–F 4.5 per nm² at 2.54–2.63 Å, Te–Y 2.7 per nm² at 3.61–3.80 Å", "structure": {"cell_A": [[0.0, 6.558, 0.0], [-17.037, -3.279, 0.0], [0.0, 0.0, 50.4]], "symbols": "F Y O O Y F F Y O O Y F F Y O O Y F F Y O O Y F F Y O O Y F F Y O O Y F F Y O O Y F F Y O O Y F F Y O O Y F F Y O O Y F F Y O O Y F F Y O O Y F F Y O O Y F F Y O O Y F F Y O O Y F F Y O O Y F F Y O O Y F F Y O O Y F F Y O O Y F F Y O O Y F F Y O O Y F F Y O O Y F F Y O O Y F F Y O O Y F F Y O O Y F F Y O O Y F F Y O O Y F Sr Te Sr Te Sr Te Sr Te Sr Te Sr Te Sr Te Sr Te Sr Te Sr Te Sr Te Sr Te Sr Te Sr Te Sr Te Sr Te Sr Te Sr Te Sr Te Sr Te Sr Te Sr Te Sr Te Sr Te Sr Te Sr Te Sr Te Sr Te Sr Te Sr Te", "substrate_atoms": 162, "positions_from_the_learned_potential_A": [[-13.25, 1.1, 6.73], [-15.14, 2.19, 7.8], [-15.14, 0.0, 8.37], [-15.14, 2.19, 10.05], [-0.0, 0.0, 10.61], [-13.25, 1.09, 11.67], [-13.25, 3.28, 13.03], [-13.25, 1.09, 14.08], [-15.14, 2.19, 14.63], [-13.25, 1.09, 16.35], [-15.14, 2.19, 16.9], [-15.14, 0.0, 17.95], [-15.15, 2.2, 19.34], [-17.01, 3.28, 20.37], [-13.28, 1.08, 20.92], [-13.32, 3.28, 22.59], [-13.23, 1.08, 23.12], [-14.89, 2.15, 24.53], [-9.46, 1.1, 6.73], [-11.36, 2.19, 7.8], [-11.36, 0.0, 8.37], [-11.36, 2.19, 10.05], [-13.25, 3.28, 10.61], [-9.47, 1.09, 11.67], [-9.47, 3.28, 13.03], [-9.47, 1.09, 14.08], [-11.36, 2.19, 14.63], [-9.47, 1.09, 16.35], [-11.36, 2.19, 16.9], [-11.36, 0.0, 17.95], [-11.34, 2.16, 19.36], [-13.28, 3.29, 20.33], [-9.42, 1.11, 20.99], [-9.41, 3.3, 22.71], [-9.53, 1.09, 23.23], [-11.43, 2.2, 24.03], [-11.36, -2.18, 6.73], [-13.25, -1.09, 7.8], [-13.25, 3.28, 8.37], [-13.25, -1.09, 10.05], [-15.14, 0.0, 10.61], [-11.36, -2.19, 11.67], [-11.36, -0.0, 13.03], [-11.36, 4.37, 14.08], [-13.25, -1.09, 14.63], [-11.36, 4.37, 16.35], [-13.25, -1.09, 16.9], [-13.25, 3.28, 17.95], [-13.25, -1.1, 19.35], [-15.17, 0.0, 20.37], [-11.35, 4.34, 20.9], [-11.33, -0.0, 22.54], [-11.4, 4.36, 23.09], [-13.11, -1.06, 24.16], [-5.68, 1.1, 6.73], [-7.57, 2.19, 7.8], [-7.57, 0.0, 8.37], [-7.57, 2.19, 10.05], [-9.47, 3.28, 10.61], [-5.68, 1.09, 11.67], [-5.68, 3.28, 13.03], [-5.68, 1.09, 14.08], [-7.57, 2.19, 14.63], [-5.68, 1.09, 16.35], [-7.57, 2.19, 16.9], [-7.57, 0.0, 17.95], [-7.57, 2.2, 19.35], [-9.43, 3.28, 20.37], [-5.73, 1.11, 20.99], [-5.74, 3.3, 22.71], [-5.62, 1.1, 23.23], [-7.58, 2.14, 24.52], [-7.57, 4.38, 6.73], [-9.46, -1.09, 7.8], [-9.46, 3.28, 8.37], [-9.46, -1.09, 10.05], [-11.36, 0.0, 10.61], [-7.57, 4.37, 11.67], [-7.57, -0.0, 13.03], [-7.57, 4.37, 14.08], [-9.47, -1.09, 14.63], [-7.57, 4.37, 16.35], [-9.47, -1.09, 16.9], [-9.47, 3.28, 17.95], [-9.45, -1.08, 19.36], [-11.34, 0.0, 20.33], [-7.57, 4.39, 20.99], [-7.57, -0.05, 22.83], [-7.58, 4.34, 23.3], [-9.96, -1.09, 24.56], [-1.89, 1.1, 6.73], [-3.79, 2.19, 7.8], [-3.78, 0.0, 8.37], [-3.79, 2.19, 10.05], [-5.68, 3.28, 10.61], [-1.89, 1.09, 11.67], [-1.89, 3.28, 13.03], [-1.89, 1.09, 14.08], [-3.79, 2.19, 14.63], [-1.89, 1.09, 16.35], [-3.79, 2.19, 16.9], [-3.79, 0.0, 17.95], [-3.8, 2.16, 19.36], [-5.71, 3.28, 20.37], [-1.87, 1.08, 20.91], [-1.83, 3.28, 22.59], [-1.91, 1.08, 23.11], [-3.71, 2.2, 24.02], [-3.78, 4.38, 6.73], [-5.68, 5.46, 7.8], [-5.68, 3.28, 8.37], [-5.68, -1.09, 10.05], [-7.57, 0.0, 10.61], [-3.79, 4.37, 11.67], [-3.79, -0.0, 13.03], [-3.79, 4.37, 14.08], [-5.68, -1.09, 14.63], [-3.79, 4.37, 16.35], [-5.68, 5.46, 16.9], [-5.68, 3.28, 17.95], [-5.69, -1.08, 19.36], [-7.57, -0.01, 20.41], [-3.8, 4.34, 20.9], [-3.82, 0.0, 22.54], [-3.75, 4.36, 23.09], [-5.16, 5.48, 24.57], [-15.14, -2.18, 6.73], [-17.04, -1.09, 7.8], [-17.04, 3.28, 8.37], [-17.04, -1.09, 10.05], [-1.89, 3.28, 10.61], [-15.14, -2.19, 11.67], [-15.14, -0.0, 13.03], [-15.14, -2.19, 14.08], [-17.04, -1.09, 14.63], [-15.14, -2.19, 16.35], [-17.04, -1.09, 16.9], [-17.04, -3.28, 17.95], [-17.04, -1.08, 19.34], [-1.87, 3.29, 20.34], [-15.16, -2.16, 20.96], [-15.21, 0.0, 22.73], [-15.1, -2.17, 23.25], [-0.26, 2.15, 24.53], [-17.03, 1.1, 6.73], [-1.89, 5.46, 7.8], [-1.89, 3.28, 8.37], [-1.89, 5.47, 10.05], [-3.79, 0.0, 10.61], [-17.04, 1.09, 11.67], [-0.0, 6.56, 13.03], [-17.04, 1.09, 14.08], [-1.89, 5.46, 14.63], [-0.0, 4.37, 16.35], [-1.89, 5.46, 16.9], [-1.89, 3.28, 17.95], [-1.89, 5.46, 19.35], [-3.8, 0.0, 20.33], [-17.02, 1.12, 20.96], [-16.97, 3.28, 22.72], [-0.05, 4.39, 23.25], [-2.03, 5.49, 24.15], [-0.75, 5.19, 43.54], [-0.75, 1.91, 43.67], [-0.75, 1.91, 40.33], [-0.75, 5.19, 40.28], [-0.76, 5.18, 36.98], [-0.76, 1.9, 36.98], [-0.76, 1.9, 33.63], [-0.76, 5.18, 33.63], [-0.76, 5.18, 30.26], [-0.76, 1.9, 30.35], [-0.71, 1.93, 26.97], [-0.73, 5.19, 27.0], [-7.57, -1.37, 43.54], [-7.57, 1.91, 43.67], [-7.56, 1.91, 40.33], [-7.57, -1.37, 40.28], [-7.57, -1.37, 36.98], [-7.57, 1.9, 36.98], [-7.57, 1.9, 33.63], [-7.57, -1.37, 33.63], [-7.57, -1.38, 30.23], [-7.57, 1.9, 30.36], [-7.57, 1.93, 27.01], [-7.57, -1.37, 26.92], [-4.16, 1.91, 43.54], [-4.16, 5.19, 43.67], [-4.16, 5.19, 40.33], [-4.16, 1.91, 40.28], [-4.17, 1.9, 36.98], [-4.17, 5.18, 36.98], [-4.17, 5.18, 33.63], [-4.17, 1.9, 33.63], [-4.17, 1.91, 30.27], [-4.17, 5.19, 30.32], [-4.21, 5.25, 26.9], [-4.2, 1.94, 27.04], [-14.38, -1.37, 43.54], [-14.38, 1.91, 43.67], [-14.38, 1.91, 40.33], [-14.38, -1.37, 40.28], [-14.39, -1.37, 36.98], [-14.39, 1.9, 36.98], [-14.39, 1.9, 33.63], [-14.39, -1.37, 33.63], [-14.39, -1.38, 30.26], [-14.38, 1.9, 30.35], [-14.43, 1.93, 26.97], [-14.42, -1.37, 27.0], [-10.98, 1.91, 43.54], [-10.98, -1.37, 43.67], [-10.97, -1.37, 40.33], [-10.98, 1.91, 40.28], [-10.98, 1.9, 36.98], [-10.98, -1.37, 36.98], [-10.98, -1.37, 33.63], [-10.98, 1.9, 33.63], [-10.98, 1.91, 30.27], [-10.97, -1.37, 30.32], [-10.93, -1.31, 26.9], [-10.94, 1.93, 27.03]], "relaxed_positions_A": [[-13.25, 1.1, 6.73], [-15.14, 2.19, 7.8], [-15.14, 0.0, 8.37], [-15.14, 2.19, 10.05], [-0.0, 0.0, 10.61], [-13.25, 1.09, 11.67], [-13.25, 3.28, 13.03], [-13.25, 1.09, 14.08], [-15.14, 2.19, 14.63], [-13.25, 1.09, 16.35], [-15.14, 2.19, 16.9], [-15.14, 0.0, 17.95], [-15.15, 2.2, 19.31], [-17.01, 3.27, 20.38], [-13.28, 1.07, 20.9], [-13.33, 3.28, 22.56], [-13.24, 1.07, 23.11], [-14.89, 2.16, 24.46], [-9.46, 1.1, 6.73], [-11.36, 2.19, 7.8], [-11.36, 0.0, 8.37], [-11.36, 2.19, 10.05], [-13.25, 3.28, 10.61], [-9.47, 1.09, 11.67], [-9.47, 3.28, 13.03], [-9.47, 1.09, 14.08], [-11.36, 2.19, 14.63], [-9.47, 1.09, 16.35], [-11.36, 2.19, 16.9], [-11.36, 0.0, 17.95], [-11.34, 2.16, 19.32], [-13.28, 3.28, 20.34], [-9.42, 1.1, 20.97], [-9.4, 3.3, 22.68], [-9.52, 1.08, 23.23], [-11.42, 2.19, 23.93], [-11.36, -2.18, 6.73], [-13.25, -1.09, 7.8], [-13.25, 3.28, 8.37], [-13.25, -1.09, 10.05], [-15.14, 0.0, 10.61], [-11.36, -2.19, 11.67], [-11.36, 0.0, 13.03], [-11.36, 4.37, 14.08], [-13.25, -1.09, 14.63], [-11.36, 4.37, 16.35], [-13.25, -1.09, 16.9], [-13.25, 3.28, 17.95], [-13.25, -1.1, 19.31], [-15.17, -0.0, 20.38], [-11.35, 4.33, 20.88], [-11.32, -0.01, 22.5], [-11.39, 4.35, 23.09], [-13.11, -1.07, 24.05], [-5.68, 1.1, 6.73], [-7.57, 2.19, 7.8], [-7.57, 0.0, 8.37], [-7.57, 2.19, 10.05], [-9.47, 3.28, 10.61], [-5.68, 1.09, 11.67], [-5.68, 3.28, 13.03], [-5.68, 1.09, 14.08], [-7.57, 2.19, 14.63], [-5.68, 1.09, 16.35], [-7.57, 2.19, 16.9], [-7.57, 0.0, 17.95], [-7.57, 2.19, 19.31], [-9.43, 3.27, 20.38], [-5.72, 1.1, 20.97], [-5.75, 3.3, 22.68], [-5.63, 1.08, 23.23], [-7.57, 2.13, 24.45], [-7.57, 4.38, 6.73], [-9.46, -1.09, 7.8], [-9.46, 3.28, 8.37], [-9.46, -1.09, 10.05], [-11.36, 0.0, 10.61], [-7.57, 4.37, 11.67], [-7.57, 0.0, 13.03], [-7.57, 4.37, 14.08], [-9.47, -1.09, 14.63], [-7.57, 4.37, 16.35], [-9.47, -1.09, 16.9], [-9.47, 3.28, 17.95], [-9.45, -1.08, 19.32], [-11.34, -0.0, 20.33], [-7.57, 4.38, 20.96], [-7.57, -0.06, 22.78], [-7.57, 4.33, 23.32], [-9.96, -1.05, 24.48], [-1.89, 1.1, 6.73], [-3.79, 2.19, 7.8], [-3.78, 0.0, 8.37], [-3.79, 2.19, 10.05], [-5.68, 3.28, 10.61], [-1.89, 1.09, 11.67], [-1.89, 3.28, 13.03], [-1.89, 1.09, 14.08], [-3.79, 2.19, 14.63], [-1.89, 1.09, 16.35], [-3.79, 2.19, 16.9], [-3.79, 0.0, 17.95], [-3.8, 2.16, 19.32], [-5.72, 3.27, 20.38], [-1.87, 1.07, 20.9], [-1.82, 3.28, 22.56], [-1.91, 1.07, 23.11], [-3.72, 2.19, 23.93], [-3.78, 4.38, 6.73], [-5.68, 5.46, 7.8], [-5.68, 3.28, 8.37], [-5.68, -1.09, 10.05], [-7.57, 0.0, 10.61], [-3.79, 4.37, 11.67], [-3.79, 0.0, 13.03], [-3.79, 4.37, 14.08], [-5.68, -1.09, 14.63], [-3.79, 4.37, 16.35], [-5.68, 5.46, 16.9], [-5.68, 3.28, 17.95], [-5.69, -1.08, 19.32], [-7.57, -0.02, 20.42], [-3.8, 4.33, 20.88], [-3.82, -0.01, 22.5], [-3.75, 4.35, 23.09], [-5.18, 5.51, 24.48], [-15.14, -2.18, 6.73], [-17.04, -1.09, 7.8], [-17.04, 3.28, 8.37], [-17.04, -1.09, 10.05], [-1.89, 3.28, 10.61], [-15.14, -2.19, 11.67], [-15.14, 0.0, 13.03], [-15.14, -2.19, 14.08], [-17.04, -1.09, 14.63], [-15.14, -2.19, 16.35], [-17.04, -1.09, 16.9], [-17.04, -3.28, 17.95], [-17.03, -1.08, 19.31], [-1.86, 3.28, 20.34], [-15.16, -2.16, 20.94], [-15.22, -0.01, 22.69], [-15.1, -2.18, 23.26], [-0.25, 2.16, 24.46], [-17.03, 1.1, 6.73], [-1.89, 5.46, 7.8], [-1.89, 3.28, 8.37], [-1.89, 5.47, 10.05], [-3.79, 0.0, 10.61], [-17.04, 1.09, 11.67], [0.0, 6.56, 13.03], [-17.04, 1.09, 14.08], [-1.89, 5.46, 14.63], [0.0, 4.37, 16.35], [-1.89, 5.46, 16.9], [-1.89, 3.28, 17.95], [-1.89, 5.46, 19.31], [-3.8, -0.0, 20.33], [-17.02, 1.12, 20.94], [-16.97, 3.27, 22.69], [-0.04, 4.38, 23.26], [-2.03, 5.49, 24.05], [-0.75, 5.27, 43.5], [-0.75, 1.99, 43.63], [-0.75, 1.99, 40.29], [-0.75, 5.27, 40.24], [-0.76, 5.26, 36.94], [-0.76, 1.98, 36.94], [-0.76, 1.98, 33.59], [-0.76, 5.26, 33.59], [-0.76, 5.26, 30.25], [-0.76, 1.98, 30.27], [-0.71, 2.02, 26.97], [-0.72, 5.27, 26.89], [-7.57, -1.29, 43.5], [-7.57, 1.99, 43.63], [-7.56, 1.99, 40.29], [-7.57, -1.29, 40.24], [-7.57, -1.29, 36.94], [-7.57, 1.98, 36.94], [-7.57, 1.98, 33.59], [-7.57, -1.29, 33.59], [-7.57, -1.3, 30.24], [-7.57, 1.98, 30.28], [-7.57, 2.0, 26.99], [-7.57, -1.3, 26.81], [-4.16, 1.99, 43.5], [-4.16, 5.27, 43.63], [-4.15, 5.27, 40.29], [-4.16, 1.99, 40.24], [-4.16, 1.98, 36.94], [-4.16, 5.26, 36.94], [-4.16, 5.26, 33.59], [-4.16, 1.98, 33.59], [-4.16, 1.99, 30.27], [-4.17, 5.27, 30.24], [-4.23, 5.33, 26.92], [-4.2, 2.03, 26.96], [-14.38, -1.29, 43.5], [-14.38, 1.99, 43.63], [-14.38, 1.99, 40.29], [-14.38, -1.29, 40.24], [-14.39, -1.29, 36.94], [-14.39, 1.98, 36.94], [-14.39, 1.98, 33.59], [-14.39, -1.29, 33.59], [-14.39, -1.3, 30.25], [-14.38, 1.98, 30.27], [-14.43, 2.02, 26.97], [-14.42, -1.28, 26.89], [-10.97, 1.99, 43.5], [-10.97, -1.29, 43.63], [-10.97, -1.29, 40.29], [-10.97, 1.99, 40.24], [-10.98, 1.98, 36.94], [-10.98, -1.29, 36.94], [-10.98, -1.29, 33.59], [-10.98, 1.98, 33.59], [-10.98, 1.99, 30.27], [-10.97, -1.29, 30.24], [-10.91, -1.22, 26.92], [-10.95, 2.03, 26.95]], "largest_force_eV_per_A": 0.065}, "run_times": ["structure search with the learned potential PET-MAD and D3 (222 atoms): 460 s on 16 vCPUs (AMD EPYC).", "r²SCAN+rVV10 potentials and edges of a bulk crystal in our DFT code, 2 runs (2 to 6 atoms): 7 to 11 s each on 16 vCPUs (AMD EPYC).", "HSE06 band edges of a bulk crystal in our DFT code, 2 runs (2 to 6 atoms): 7 to 9 s each on 16 vCPUs (AMD EPYC).", "r²SCAN+rVV10 relaxation of a slab in our DFT code, 3 runs (60 to 222 atoms): 54 to 2,371 s each on 16 vCPUs (AMD EPYC).", "r²SCAN+rVV10 single point of a slab in our DFT code, 3 runs (60 to 222 atoms): 41 to 425 s each on 16 vCPUs (AMD EPYC)."]}